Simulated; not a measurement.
{"series": "Core-level shifts of the host's atoms around an interstitial guest next to an interstitial O in SiGe, ordered as zinc blende (the real alloy is random)", "what_changes": "the guest and the charge, and with them at times the shape or the kind of site", "about": "These values are gathered from the members' own records, and the series may have further members that aren't given here. A pair of members is compared in the methods that have both. The methods disagree on it if two put it in opposite orders, each by more than any stated margin, and it's otherwise too close to tell if one is within that margin. Signs are counted likewise. A percentage is null where the mean size is within the margin. Agreement between methods doesn't show that they're right.", "quantities": [{"quantity": "the Si 2p shift of the defect's own Si, or else of the one whose bonds it changes most, or if our count of bonds finds none, of the one within 5.5 Å that has the largest initial-state shift, against its own site in the perfect crystal (or, if it's on none, the mean of the sites), in eV", "methods_and_checks": ["Each is a ΔSCF shift in VASP, with a whole core hole, on r²SCAN's structure in a cell of 216 sites, and is positive for a higher binding energy. A small v is a vacancy. This method missed its lab check: r²SCAN's shifts of hosts' atoms were a mean 56% off those measured for the same bonds at surfaces, at interfaces and in films, mostly too large at charged defects and too small at neutral ones, and its shifts of guests were 89% off. That of Si–H in silicon had the wrong sign, and no metal's line was checked. In our tests on a few gas molecules, the frozen core of this PAW file for Si made Si 2p shifts about 10% larger than all-electron ΔSCF's in PySCF with bonds to F or Cl, and about 20% with bonds to O. With one k-point, atoms that should be alike beside a deep defect in silicon can differ in their places and shifts, and the most shifted of them is the one given. This host's narrow gap probably gives it the same error."], "members": [{"member": "F_i–O_i(+1)", "note": "The Si is on or near a site of its own, 1.6 Å from the nearest part of the defect, and has 1 O at 1.61 Å, 1 F at 1.67 Å and 2 Ge at 2.35 Å.", "r²SCAN": 1.78, "HSE06": 1.77, "PBEsol": 1.57}, {"member": "F_i–O_i(-1)", "note": "The Si is on or near a site of its own, 1.6 Å from the nearest part of the defect, and has 1 O at 1.63 Å, 1 F at 1.78 Å and 3 Ge at 2.38 to 2.49 Å.", "HSE06": 0.37}, {"member": "O_i–O_i(0)", "note": "The Si is on or near a site of its own, 1.6 Å from the nearest part of the defect, and has 2 O at 1.61 to 1.62 Å and 2 Ge at 2.35 Å.", "HSE06": 0.62}]}]}